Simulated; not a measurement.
{"property": "nucleation of a metal on a surface: a small cluster", "metal": "Ta", "atoms": 3, "substrate": "Si(100)-(2×1), with one H on each dimer atom", "series": ["Ta clusters on Si(100)-(2×1), with one H on each dimer atom, by the number of atoms", "Clusters of 3 atoms on Si(100)-(2×1), with one H on each dimer atom, by the metal", "Clusters of 3 Ta atoms, by the substrate"], "slab": "The slab was cut from the bulk crystal, with 7 atomic layers and an H-capped back. The lowest 2 layers and their H are held. Its cell has 80 atoms. This is the flat monohydride, whereas a wafer that was last cleaned in HF is rougher and richer in H.", "method": "Plane-wave PAW DFT, with a dipole correction, a 2×2 k-mesh shifted off Γ and 0.03 eV of Gaussian smearing, from which the energies are extrapolated to none. r²SCAN+rVV10 (cutoff 510 eV) chose the structures. PBEsol (510 eV) and rev-vdW-DF2 (510 eV) relaxed those again wherever they give a value, with no wider search. All are on r²SCAN+rVV10's lattice. In the DFT code each final energy had a search for lower electronic states with collinear spins, which doesn't try every magnetic order. There is no spin–orbit, zero-point or thermal term, and no vibrations were calculated. The free atom is in each method's lowest state, which needn't be the real atom's.", "search": "The learned potentials PET-MAD-S v1.6.0 and PET-OMat-S v1.0.0 (with D3) and a third one relaxed 594 random, grown and altered starts, some of them as deep as the lone adatom, and any that split or came within 4.3 Å of its periodic image was dropped. r²SCAN+rVV10 at 450 eV on a 1×1 k-mesh shifted off Γ began to relax 12 of their low structures, and went on with 2, of which 2 had the full settings. A potential also chose some of the relaxations' steps, but every structure here ends on DFT's own forces (at most 0.06 eV/Å, or 0.08 in the other relaxed methods). The lone adatom was relaxed from a structure that another search had found.", "definitions": "On the learned potentials most of this metal's clusters break bonds of this surface, so flat and heaped ones aren't compared. The energies are of the lowest structure that was met by relaxing clusters onto the surface, and include any reaction, so the binding against free atoms is only a lower bound. A positive binding is a gain.", "known_errors": "This method missed our own marks against measurements. In r²SCAN+rVV10, dimers' binding on metals had a median error of 47% (0.09 eV; always guessing the measured median gives 34%), too strong in 6 of 14, with the right sign in 10 of 11 changes over 0.1 eV. Lone atoms' binding, nearly all on metals, had a median error of 26% (0.53 eV; always guessing the measured median gives 15%), too strong in 21 of 26, with the right sign in 48 of 62 changes over 0.1 eV. Whether the flat cluster of six is the lower gave the observed wetting in 50 of 59 pairs, and wrongly said 'wets' in 9 and 'does not wet' in 0, while guessing that metals alone are wetted gets 50. No nitride, silica or passivated face was among these. A search of twice the effort from another seed, on 5 random pairs of this sort, ended over 0.1 eV lower for 3 of 10 structures and as much higher for 1 (by at most 0.6 eV, or 4% of that one's binding against free atoms).", "doubts": ["Some of these results are doubtful; see the notes after them."], "energies_eV": {"binding per atom, against lone adatoms": {"r²SCAN+rVV10": 1.29, "PBEsol": 1.08, "rev-vdW-DF2": 1.33}, "energy per atom over the bulk metal": {"r²SCAN+rVV10": 1.86, "PBEsol": 1.63, "rev-vdW-DF2": 1.82}, "binding per atom, against free atoms": {"r²SCAN+rVV10": 6.45, "PBEsol": 7.3, "rev-vdW-DF2": 6.44}}, "agreement_on_the_sign": {"binding per atom, against lone adatoms": "all 3 methods agree"}, "structures_in_r²SCAN+rVV10": {"surface_cell_ang": [[10.87, 0.0], [0.0, 10.87]], "lowest": {"shape": "planar", "distances_between_neighbours_ang": [2.62, 2.7, 2.75], "each_atom's_nearest_in_the_slab_ang": ["H 1.89, Si 2.71, Si 2.74, Si 2.75, Si 2.77, Si 2.78, Si 2.95, Si 2.98", "H 1.79, H 1.99, H 2.00, Si 2.52, Si 2.57, Si 2.66", "H 1.84, H 1.91, H 2.05, Si 2.56, Si 2.59, Si 2.65"], "heights_over_the_clean_slab's_highest_atom_but_H_ang": [-0.52, 1.26, 1.24], "slab_bonds_parted": {"H–Si": 4}, "largest_move_of_a_slab_atom_but_H_ang": 0.24, "bader_charge_e": 3.5, "atoms'_Hirshfeld_moments_muB": [0.5, 0.0, 0.0], "moment_of_the_cell_muB": 1.0, "highest_filled_and_lowest_empty_level_on_the_mesh_from_the_vacuum_eV": [-4.81, -4.39], "binding_within_the_cluster_lifted_off_and_frozen_eV": 8.29, "binding_of_that_frozen_cluster_to_the_slab_eV": 11.06, "distance_to_its_periodic_image_ang": 9.0, "atoms_from_its_middle_ang": ["Ta 0.77 0.75 -1.18", "Ta -1.32 0.54 0.60", "Ta 0.55 -1.29 0.58"], "nearest_slab_atoms_ang": ["H -1.18 1.73 1.93", "H -1.19 -1.35 -0.02", "H 0.80 0.74 0.71", "H -0.50 -0.60 2.01", "Si -1.02 2.76 -0.57", "Si 0.15 -3.62 -0.42", "Si -3.60 0.07 -0.49", "Si 2.82 -1.04 -0.63", "Si 0.98 -1.87 -1.97", "Si -1.84 0.94 -1.97", "Si -0.38 -0.44 -3.33", "Si 2.35 2.31 -3.11", "Si 0.87 3.66 -1.80", "Si 3.74 0.84 -1.82"]}}, "lone_adatom": {"binding_against_the_free_atom_eV": {"r²SCAN+rVV10": 5.15, "PBEsol": 6.22, "rev-vdW-DF2": 5.11}, "in_r²SCAN+rVV10": {"each_atom's_nearest_in_the_slab_ang": ["H 1.94, Si 2.41, Si 2.50, Si 2.50, Si 2.55, Si 2.68, Si 2.68"], "heights_over_the_clean_slab's_highest_atom_but_H_ang": [-1.16], "slab_bonds_parted": {"Si–Si": 1}, "largest_move_of_a_slab_atom_but_H_ang": 1.12, "bader_charge_e": 0.92, "atoms'_Hirshfeld_moments_muB": [0.4], "moment_of_the_cell_muB": 1.0, "highest_filled_and_lowest_empty_level_on_the_mesh_from_the_vacuum_eV": [-4.37, -3.91]}}, "free_atom's_unpaired_electrons": {"r²SCAN+rVV10": 3.0, "PBEsol": 3.0, "rev-vdW-DF2": 3.0, "HSE06+D3(BJ)": 3.0}, "bulk_metal_cohesive_energy_eV": {"r²SCAN+rVV10": 8.3, "PBEsol": 8.93, "rev-vdW-DF2": 8.26}, "clean_slab_in_r²SCAN+rVV10": {"band_edges_from_the_vacuum_on_a_2x2_mesh_through_Gamma_eV": [-5.19, -3.77]}, "other_runs": "Those of the lone adatom, the clean slab and the other references are in this pair's record of two atoms, and each smaller cluster's in its own.", "notes_on_the_results": {"doubts": ["The lone adatom lies 1.2 Å below the slab's highest atom but H, and so in the surface or a hollow of it.", "In r²SCAN+rVV10 the lone adatom has sunk into the surface, while 2 of the 3 atoms of the cluster that the energies use lie over 1.5 Å higher. So its bindings against lone adatoms include the cost of bringing those up, and don't say how atoms bind when they meet on top of the surface.", "The lowest cluster of 2 lies at another depth than this size's, by over 1.5 Å. So a binding that counts from such a one includes a change of place, and can be large and of either sign.", "On the learned potentials, bonds of the slab parted under 100% of the clusters of four that were let down on it. Such structures are many, so a lower one may well have been missed, for the lone adatom too."]}, "run_times": ["relaxations with a learned potential, and not DFT, 2 runs (83 atoms): 6 to 19 s each on one shared H100.", "search for a cluster's structures on the learned potential PET-MAD-S v1.6.0 (83 atoms): 1,207 s on 8 vCPUs (AMD EPYC).", "search for a cluster's structures on the learned potential PET-OMat-S v1.0.0 (83 atoms): 524 s on 8 vCPUs (Intel Xeon).", "r²SCAN+rVV10 points of a first look at a cluster, in the DFT code, 6 runs (83 atoms): 86 to 143 s each on 8 vCPUs (AMD EPYC).", "r²SCAN+rVV10 points of a first look at a cluster (first steps chosen on PET-MAD-S v1.6.0, corrected to them), in the DFT code (83 atoms): 121 s on 8 vCPUs (AMD EPYC).", "r²SCAN+rVV10 points of a first look at a cluster (first steps chosen on PET-OMat-S v1.0.0, corrected to them), in the DFT code (83 atoms): 96 s on 8 vCPUs (AMD EPYC).", "r²SCAN+rVV10 points that relax a cluster (first steps chosen on PET-MAD-S v1.6.0, corrected to them), in the DFT code (83 atoms): 123 s on 8 vCPUs (AMD EPYC).", "r²SCAN+rVV10 points that relax a cluster (first steps chosen on PET-OMat-S v1.0.0, corrected to them), in the DFT code (83 atoms): 233 s on 8 vCPUs (AMD EPYC).", "r²SCAN+rVV10 points that relax a cluster, with the search for lower states (first steps chosen on PET-MAD-S v1.6.0, corrected to them), in the DFT code (83 atoms): 159 s on 16 vCPUs (AMD EPYC).", "r²SCAN+rVV10 points that relax a cluster, with the search for lower states (first steps chosen on PET-OMat-S v1.0.0, corrected to them), in the DFT code (83 atoms): 165 s on 16 vCPUs (AMD EPYC).", "search for a cluster's structures at the lone adatom's depth, on the learned potential PET-MAD-S v1.6.0 (83 atoms): 212 s on 16 vCPUs (AMD EPYC).", "search for a cluster's structures at the lone adatom's depth, on the learned potential PET-OMat-S v1.0.0 (83 atoms): 106 s on 16 vCPUs (Intel Xeon).", "r²SCAN+rVV10 points of a first look at a cluster (first steps chosen on PET-MAD-S v1.6.0, corrected to them), in the DFT code, 2 runs (83 atoms): 24 to 26 s each on one H100.", "r²SCAN+rVV10 points of a first look at a cluster (first steps chosen on PET-OMat-S v1.0.0, corrected to them), in the DFT code, 2 runs (83 atoms): 21 to 33 s each on one H100.", "PBEsol points that relax a cluster, with the search for lower states (first steps chosen on PET-MAD-S v1.6.0, corrected to them), in the DFT code (83 atoms): 292 s on 16 vCPUs (Intel Xeon).", "rev-vdW-DF2 points that relax a cluster, with the search for lower states (first steps chosen on PET-MAD-S v1.6.0, corrected to them), in the DFT code (83 atoms): 167 s on 16 vCPUs (AMD EPYC).", "r²SCAN+rVV10 single points of a cluster lifted off its slab, with the search for lower states, in the DFT code (3 atoms): 108 s on 8 vCPUs (AMD EPYC)."]}